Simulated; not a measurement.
{"material": "P4/mmm PdHg(101) on Pnma SrSnO₃(010)", "family": "metals on semiconductors and insulators", "design": {"substrate": "SrSnO3", "film": "PdHg", "fit": 1}, "method": "One abrupt interface between two stoichiometric slabs in vacuum, at 0 K, with the film strained to the substrate. Indices are on the axes of each space group's standard setting. Each crystal was relaxed beforehand in r²SCAN+rVV10 in VASP. The learned potential PET-MAD ranked its faces and endings, and with D3 chose the arrangement, and but for magnetic metals and some other magnets set the film's thinning and inner displacements and each slab's far face, which DFT holds as they are. r²SCAN+rVV10 in our DFT code (PAW, 480 eV, dipole correction) relaxed up to 6 Å on each side of the interface, and the same atoms of each slab alone, for up to three pairs of endings. The values are those of the pair with the highest work of separation less the cost of its two cuts, which is the potential's less what the bare slabs gain in DFT. Band edges are those of the unstrained bulk crystals in HSE06, plus any spin–orbit shift from r²SCAN in VASP, lined up by the atoms' potentials in each slab's middle, and followed to the interface along any field there.", "check_against_measurements": {"summary": "The barriers were compared with published measurements on 249 pairs, whatever face was measured and with a pair's two barriers related by its measured gap, and were 0.45 eV off for electrons and 0.53 for holes (root mean square), with the largest misses on wide gaps. Their differences between two substrates under one metal beat predicting none, though for electrons only narrowly without the gaps of over 5 eV, but those between two metals on one substrate didn't: they were 0.44 eV off against 0.38, though 70% of those measured at 0.2 eV or more had the right sign. The works were compared with those of 62 pairs, mostly from liquid drops on ceramics or glass and then raised by 28% (the median by which the solid metals' calculated surface energies exceed their liquids' measured surface tensions), and were 0.76 J/m² too high on average, most of all on nitrides, SiC and diamond, and their differences were worse than predicting none (1.04 against 0.54 J/m²). The dipole is unchecked. Where two metals' barriers were calculated to differ by 0.65 eV or more, the measured difference was typically a third of that, so a ranking of metals is the calculation's, and may not hold in real contacts. The 25 electron barriers that were calculated at 0.6 eV or less, with 1.5 eV or more for holes, were 0.5 eV too low on average. About a fifth of the library was added after this comparison: most of its magnets, ordered alloys and semimetals, every crystal of over 24 atoms, and those with Pr, Nd or a noble gas. Eleven electron barriers with those metals, seven of them Cr's, were then 0.77 eV off, or 0.43 without Cr on BN, which was 2.2 eV too low. Three more were stopped unfinished.", "properties": {"electron barrier": {"bar": "missed, with an error in a change of substrate of 0.63 eV, against a bar of 0.40 and 1.31 for predicting no change", "least_change_taken_as_resolved": "0.65 eV"}, "hole barrier": {"bar": "missed, with an error in a change of substrate of 0.80 eV, against a bar of 0.40 and 1.71 for predicting no change", "least_change_taken_as_resolved": "0.8 eV"}}, "failed": {"a barrier's change between two metals on one substrate": "an error of 0.44 eV, against a bar of 0.40 and 0.38 for predicting no change", "work of separation": "an error in a change of 1.04 J/m², against a bar of 0.45 and 0.54 for predicting no change"}}, "known_limit": "Against measurements of liquid metals on crystals with a gap, this method's works of separation did worse than predicting no change. They are those of ideal, clean faces, and can be many times the measured ones, above all on diamond, SiC and nitrides.", "warnings": ["Nothing tests how far the two crystals would react in time, or whether this interface could be grown. Other faces, endings or oxygen contents can give very different values."], "substrate": {"formula": "SrSnO3", "space_group": "Pnma", "lattice_lengths_A": [5.719, 8.081, 5.718], "face": "(010)", "cells_in_the_ending": 1, "outer_planes_before_relaxing": "Sn₂O₂, O₂ at 0.6 Å, Sr₂O₂ at 2.3 Å", "on_the_relaxed_bare_face": "each element's outermost atom lies at a depth of 0.0 Å for O, 0.3 Å for Sn and 2.2 Å for Sr", "hse06_gap_eV": 3.57, "r2scan_rvv10_gap_without_spin_orbit_coupling_eV": 2.65, "spin_orbit_coupling_included": true, "bare_ionisation_energy_eV": 7.12, "bare_electron_affinity_eV": 3.55}, "film": {"formula": "PdHg", "space_group": "P4/mmm", "lattice_lengths_A": [3.03, 3.03, 3.791], "face": "(101)", "cells_in_the_ending": 1, "outer_planes_before_relaxing": "PdHg, PdHg at 2.4 Å", "on_the_relaxed_bare_face": "each element's outermost atom lies at a depth of 0.0 Å for Hg and 0.3 Å for Pd", "note": "The lattice lengths are the unstrained crystal's, and the bare levels the strained film's.", "bare_work_function_eV": 4.8}, "fit": "7 cells of PdHg(101) on 3 of SrSnO₃(010), with [1-1-1] along [001], in 98.1 Å² and 220 atoms; the film is strained by +0.0% and −4.7% in the plane and +2.6% along its normal", "values": {"electron_barrier_eV": 1.09, "hole_barrier_eV": 2.48, "work_of_separation_J_per_m2": 1.12, "shortest_distance_across_A": 2.31, "interface_dipole_eV": 0.16}, "standard_errors": {}, "definitions": {"electron_barrier_eV": "The substrate's conduction edge less the Fermi level.", "hole_barrier_eV": "The Fermi level less the substrate's valence edge.", "work_of_separation_J_per_m2": "The energy to part the interface into two relaxed slabs, with the film still strained.", "shortest_distance_across_A": "The shortest distance between an atom of the substrate and one of the film.", "interface_dipole_eV": "How far joining raises the film's levels against the substrate's, from where a common vacuum level puts them."}, "search": ["the learned potential PET-MAD, with D3's dispersion, relaxed 32 placings of 2 pairs of endings, and has a work of separation of 1.11 J/m² for this one", "SrSnO₃ ends, before relaxing and in one cell of its face, in Sn₂O₂, O₂ at 0.6 Å, Sr₂O₂ at 2.3 Å", "PdHg ends, before relaxing and in one cell of its face, in PdHg, PdHg at 2.4 Å", "PdHg's (101) is (111) on the fcc-like axes that are often used for it"], "other_endings": ["in the same DFT with SrSnO₃ ending in Sr₂O₂, Sn₂O₂ at 1.9 Å, O₂ at 2.3 Å, which ranks 0.45 J/m² behind: electron barrier 1.01 eV, hole barrier 2.57 eV, dipole +2.02 eV and work of separation 0.69 J/m², with a bare ionisation energy of 5.35 eV for SrSnO₃ and Pd–O nearest across (its joined cell's furthest atom, of Pd, moved 0.34 Å)"], "bonding": "shortest distance across 2.31 Å (Pd–O, the film's atom first); contacts within 1.17 times their covalent radii and 0.7 Å of both atoms' shortest: Pd–O 2.0 per nm² at 2.31–2.34 Å, Pd–Sn 4.1 per nm² at 2.74–2.94 Å, Hg–Sn 4.1 per nm² at 2.86–3.13 Å", "structure": {"cell_A": [[5.718, 0.0, 0.0], [0.0, 17.157, 0.0], [0.0, 0.0, 44.8]], "symbols": "Sr Sr O O O O Sn Sn O O Sr Sr O O O O Sn Sn O O Sr Sr O O O O Sn Sn O O Sr Sr O O O O Sn Sn O O Sr Sr O O O O Sn Sn O O Sr Sr O O O O Sn Sn O O Sr Sr O O O O Sn Sn O O Sr Sr O O O O Sn Sn O O Sr Sr O O O O Sn Sn O O Sr Sr O O O O Sn Sn O O Sr Sr O O O O Sn Sn O O Sr Sr O O O O Sn Sn O O Sr Sr O O O O Sn Sn O O Sr Sr O O O O Sn Sn O O Sr Sr O O O O Sn Sn O O Pd Hg Pd Hg Pd Hg Pd Hg Pd Hg Pd Hg Pd Hg Pd Hg Pd Hg Pd Hg Pd Hg Pd Hg Pd Hg Pd Hg Pd Hg Pd Hg Pd Hg Pd Hg Pd Hg Pd Hg Pd Hg Pd Hg Pd Hg Pd Hg Pd Hg Pd Hg Pd Hg Pd Hg Pd Hg Pd Hg Pd Hg Pd Hg Pd Hg Pd Hg Pd Hg", "substrate_atoms": 150, "positions_from_the_learned_potential_A": [[2.77, 5.52, 7.28], [0.09, 2.67, 7.28], [2.56, 2.95, 7.1], [0.3, 0.09, 7.1], [4.04, 1.17, 8.9], [4.54, 4.03, 8.9], [2.87, 2.85, 9.11], [5.71, 17.14, 9.11], [1.67, 4.52, 9.39], [1.19, 1.66, 9.39], [2.84, 0.16, 11.17], [0.02, 3.02, 11.17], [3.23, 2.78, 11.14], [5.35, 5.64, 11.14], [1.24, 1.62, 12.88], [1.62, 4.47, 12.88], [0.0, 0.0, 13.16], [2.86, 2.86, 13.16], [4.48, 4.1, 13.45], [4.1, 1.24, 13.45], [2.89, 5.57, 15.19], [5.69, 2.71, 15.19], [2.48, 2.93, 15.19], [0.38, 0.07, 15.19], [4.1, 1.24, 16.92], [4.48, 4.1, 16.92], [2.86, 2.86, 17.21], [0.0, 0.0, 17.21], [1.62, 4.47, 17.49], [1.24, 1.62, 17.49], [2.83, 0.15, 19.23], [0.03, 3.01, 19.23], [3.24, 2.79, 19.23], [5.34, 5.65, 19.23], [1.26, 1.6, 20.9], [1.58, 4.47, 20.96], [0.02, 0.01, 21.22], [2.85, 2.86, 21.21], [4.43, 4.13, 21.51], [4.13, 1.27, 21.51], [2.84, 5.58, 23.23], [5.65, 2.75, 23.19], [2.4, 2.89, 23.21], [0.49, 0.17, 23.22], [4.14, 1.28, 24.87], [4.37, 4.11, 24.85], [2.82, 2.82, 25.17], [0.06, 0.04, 25.17], [1.66, 4.51, 25.48], [1.11, 1.76, 25.64], [2.77, 11.24, 7.28], [0.09, 8.39, 7.28], [2.56, 8.66, 7.1], [0.3, 5.81, 7.1], [4.04, 6.89, 8.9], [4.54, 9.75, 8.9], [2.87, 8.56, 9.11], [5.71, 5.71, 9.11], [1.67, 10.24, 9.39], [1.19, 7.38, 9.39], [2.84, 5.88, 11.17], [0.02, 8.74, 11.17], [3.23, 8.5, 11.14], [5.35, 11.35, 11.14], [1.24, 7.33, 12.88], [1.62, 10.19, 12.88], [0.0, 5.72, 13.16], [2.86, 8.58, 13.16], [4.48, 9.82, 13.45], [4.1, 6.96, 13.45], [2.89, 11.29, 15.19], [5.69, 8.43, 15.19], [2.48, 8.65, 15.19], [0.38, 5.79, 15.19], [4.1, 6.96, 16.92], [4.48, 9.82, 16.92], [2.86, 8.58, 17.21], [0.0, 5.72, 17.21], [1.62, 10.19, 17.49], [1.24, 7.33, 17.49], [2.83, 5.87, 19.23], [0.03, 8.73, 19.23], [3.24, 8.51, 19.23], [5.34, 11.37, 19.23], [1.23, 7.34, 20.99], [1.62, 10.2, 20.96], [5.7, 5.73, 21.24], [2.85, 8.59, 21.25], [4.46, 9.83, 21.56], [4.09, 6.98, 21.54], [2.9, 11.28, 23.32], [5.65, 8.44, 23.32], [2.45, 8.68, 23.3], [0.34, 5.74, 23.26], [4.1, 6.97, 24.92], [4.38, 9.88, 25.07], [2.8, 8.5, 25.31], [5.64, 5.64, 25.24], [1.6, 10.18, 25.7], [1.11, 7.33, 25.49], [2.77, 16.96, 7.28], [0.09, 14.11, 7.28], [2.56, 14.38, 7.1], [0.3, 11.52, 7.1], [4.04, 12.61, 8.9], [4.54, 15.47, 8.9], [2.87, 14.28, 9.11], [5.71, 11.42, 9.11], [1.67, 15.96, 9.39], [1.19, 13.1, 9.39], [2.84, 11.6, 11.17], [0.02, 14.46, 11.17], [3.23, 14.22, 11.14], [5.35, 17.07, 11.14], [1.24, 13.05, 12.88], [1.62, 15.91, 12.88], [0.0, 11.44, 13.16], [2.86, 14.3, 13.16], [4.48, 15.54, 13.45], [4.1, 12.68, 13.45], [2.89, 17.01, 15.19], [5.69, 14.15, 15.19], [2.48, 14.37, 15.19], [0.38, 11.51, 15.19], [4.1, 12.68, 16.92], [4.48, 15.54, 16.92], [2.86, 14.3, 17.21], [0.0, 11.44, 17.21], [1.62, 15.91, 17.49], [1.24, 13.05, 17.49], [2.83, 11.59, 19.23], [0.03, 14.45, 19.23], [3.24, 14.23, 19.23], [5.34, 17.09, 19.23], [1.24, 13.05, 21.01], [1.64, 15.91, 20.96], [0.0, 11.42, 21.26], [2.88, 14.3, 21.25], [4.5, 15.55, 21.53], [4.11, 12.68, 21.56], [2.95, 17.0, 23.19], [0.02, 14.11, 23.23], [2.5, 14.44, 23.28], [0.4, 11.43, 23.32], [4.2, 12.78, 24.88], [4.55, 15.63, 24.83], [2.97, 14.37, 25.27], [0.0, 11.47, 25.33], [1.77, 16.1, 25.61], [1.31, 13.14, 25.51], [3.56, 0.66, 37.37], [0.68, 0.66, 37.7], [5.25, 1.64, 35.09], [3.99, 16.34, 35.06], [2.82, 0.16, 32.68], [5.68, 0.16, 32.68], [4.51, 1.16, 30.33], [3.26, 15.88, 30.28], [2.19, 16.87, 27.86], [5.03, 16.92, 27.92], [5.2, 15.37, 37.37], [2.32, 15.36, 37.7], [1.16, 16.34, 35.09], [5.63, 13.89, 35.06], [4.46, 14.87, 32.68], [1.6, 14.87, 32.68], [0.41, 15.84, 30.3], [4.9, 13.42, 30.31], [3.75, 14.48, 27.9], [0.86, 14.45, 27.74], [1.11, 12.91, 37.37], [3.95, 12.91, 37.7], [2.79, 13.89, 35.09], [1.54, 11.44, 35.06], [0.37, 12.41, 32.68], [3.23, 12.41, 32.68], [2.03, 13.41, 30.24], [0.87, 10.96, 30.31], [5.47, 12.01, 27.97], [2.69, 12.05, 27.7], [4.38, 8.01, 37.37], [1.5, 8.01, 37.7], [0.34, 8.99, 35.09], [4.81, 6.54, 35.06], [3.64, 7.51, 32.68], [0.78, 7.51, 32.68], [5.36, 8.51, 30.28], [4.16, 6.06, 30.27], [3.17, 7.21, 27.87], [0.33, 7.23, 27.84], [2.74, 10.46, 37.37], [5.58, 10.46, 37.7], [4.43, 11.44, 35.09], [3.18, 8.99, 35.06], [2.0, 9.96, 32.68], [4.86, 9.96, 32.68], [3.69, 10.97, 30.27], [2.51, 8.51, 30.26], [1.5, 9.67, 27.93], [4.38, 9.6, 27.8], [0.29, 5.56, 37.37], [3.13, 5.56, 37.7], [1.98, 6.54, 35.09], [0.72, 4.08, 35.06], [5.27, 5.06, 32.68], [2.41, 5.06, 32.68], [1.28, 6.04, 30.27], [0.05, 3.59, 30.22], [4.8, 4.78, 27.83], [1.97, 4.74, 27.82], [1.93, 3.11, 37.37], [4.77, 3.11, 37.7], [3.61, 4.09, 35.09], [2.36, 1.63, 35.06], [1.19, 2.61, 32.68], [4.05, 2.61, 32.68], [2.89, 3.62, 30.3], [1.66, 1.15, 30.23], [0.66, 2.21, 27.84], [3.58, 2.26, 27.89]], "relaxed_positions_A": [[2.77, 5.52, 7.28], [0.09, 2.67, 7.28], [2.56, 2.95, 7.1], [0.3, 0.09, 7.1], [4.04, 1.17, 8.9], [4.54, 4.03, 8.9], [2.87, 2.85, 9.11], [5.71, 17.14, 9.11], [1.67, 4.52, 9.39], [1.19, 1.66, 9.39], [2.84, 0.16, 11.17], [0.02, 3.02, 11.17], [3.23, 2.78, 11.14], [5.35, 5.64, 11.14], [1.24, 1.62, 12.88], [1.62, 4.47, 12.88], [0.0, 0.0, 13.16], [2.86, 2.86, 13.16], [4.48, 4.1, 13.45], [4.1, 1.24, 13.45], [2.89, 5.57, 15.19], [5.69, 2.71, 15.19], [2.48, 2.93, 15.19], [0.38, 0.07, 15.19], [4.1, 1.24, 16.92], [4.48, 4.1, 16.92], [2.86, 2.86, 17.21], [0.0, 0.0, 17.21], [1.62, 4.47, 17.49], [1.24, 1.62, 17.49], [2.83, 0.15, 19.23], [0.03, 3.01, 19.23], [3.24, 2.79, 19.23], [5.34, 5.65, 19.23], [1.27, 1.59, 20.89], [1.58, 4.46, 20.95], [0.02, 0.0, 21.22], [2.84, 2.86, 21.22], [4.42, 4.13, 21.51], [4.14, 1.27, 21.51], [2.84, 5.57, 23.25], [5.65, 2.75, 23.21], [2.41, 2.88, 23.22], [0.48, 0.14, 23.22], [4.14, 1.28, 24.85], [4.36, 4.12, 24.86], [2.82, 2.81, 25.19], [0.05, 0.03, 25.18], [1.64, 4.5, 25.49], [1.11, 1.73, 25.65], [2.77, 11.24, 7.28], [0.09, 8.39, 7.28], [2.56, 8.66, 7.1], [0.3, 5.81, 7.1], [4.04, 6.89, 8.9], [4.54, 9.75, 8.9], [2.87, 8.56, 9.11], [5.71, 5.71, 9.11], [1.67, 10.24, 9.39], [1.19, 7.38, 9.39], [2.84, 5.88, 11.17], [0.02, 8.74, 11.17], [3.23, 8.5, 11.14], [5.35, 11.35, 11.14], [1.24, 7.33, 12.88], [1.62, 10.19, 12.88], [0.0, 5.72, 13.16], [2.86, 8.58, 13.16], [4.48, 9.82, 13.45], [4.1, 6.96, 13.45], [2.89, 11.29, 15.19], [5.69, 8.43, 15.19], [2.48, 8.65, 15.19], [0.38, 5.79, 15.19], [4.1, 6.96, 16.92], [4.48, 9.82, 16.92], [2.86, 8.58, 17.21], [0.0, 5.72, 17.21], [1.62, 10.19, 17.49], [1.24, 7.33, 17.49], [2.83, 5.87, 19.23], [0.03, 8.73, 19.23], [3.24, 8.51, 19.23], [5.34, 11.37, 19.23], [1.24, 7.33, 20.98], [1.61, 10.19, 20.94], [5.7, 5.73, 21.24], [2.84, 8.59, 21.25], [4.46, 9.83, 21.55], [4.09, 6.98, 21.54], [2.9, 11.3, 23.31], [5.64, 8.45, 23.32], [2.44, 8.68, 23.28], [0.35, 5.74, 23.25], [4.1, 6.99, 24.89], [4.37, 9.88, 25.04], [2.8, 8.5, 25.29], [5.64, 5.65, 25.24], [1.6, 10.18, 25.69], [1.12, 7.33, 25.48], [2.77, 16.96, 7.28], [0.09, 14.11, 7.28], [2.56, 14.38, 7.1], [0.3, 11.52, 7.1], [4.04, 12.61, 8.9], [4.54, 15.47, 8.9], [2.87, 14.28, 9.11], [5.71, 11.42, 9.11], [1.67, 15.96, 9.39], [1.19, 13.1, 9.39], [2.84, 11.6, 11.17], [0.02, 14.46, 11.17], [3.23, 14.22, 11.14], [5.35, 17.07, 11.14], [1.24, 13.05, 12.88], [1.62, 15.91, 12.88], [0.0, 11.44, 13.16], [2.86, 14.3, 13.16], [4.48, 15.54, 13.45], [4.1, 12.68, 13.45], [2.89, 17.01, 15.19], [5.69, 14.15, 15.19], [2.48, 14.37, 15.19], [0.38, 11.51, 15.19], [4.1, 12.68, 16.92], [4.48, 15.54, 16.92], [2.86, 14.3, 17.21], [0.0, 11.44, 17.21], [1.62, 15.91, 17.49], [1.24, 13.05, 17.49], [2.83, 11.59, 19.23], [0.03, 14.45, 19.23], [3.24, 14.23, 19.23], [5.34, 17.09, 19.23], [1.25, 13.05, 21.0], [1.63, 15.9, 20.95], [0.0, 11.42, 21.26], [2.88, 14.3, 21.25], [4.5, 15.55, 21.52], [4.12, 12.68, 21.55], [2.95, 17.0, 23.2], [0.02, 14.11, 23.24], [2.49, 14.43, 23.27], [0.4, 11.42, 23.3], [4.2, 12.77, 24.87], [4.53, 15.63, 24.84], [2.96, 14.36, 25.27], [-0.01, 11.46, 25.32], [1.74, 16.06, 25.6], [1.3, 13.11, 25.5], [3.72, 0.79, 37.37], [0.84, 0.79, 37.7], [5.4, 1.77, 35.09], [4.15, 16.47, 35.06], [2.98, 0.29, 32.68], [5.83, 0.29, 32.68], [4.61, 1.24, 30.32], [3.35, 15.95, 30.29], [2.12, 16.83, 27.89], [4.97, 16.9, 27.93], [5.35, 15.5, 37.37], [2.47, 15.5, 37.7], [1.32, 16.48, 35.09], [5.78, 14.02, 35.06], [4.61, 15.0, 32.68], [1.75, 15.0, 32.68], [0.51, 15.93, 30.29], [5.0, 13.51, 30.32], [3.73, 14.45, 27.93], [0.83, 14.43, 27.73], [1.27, 13.05, 37.37], [4.1, 13.05, 37.7], [2.95, 14.03, 35.09], [1.7, 11.57, 35.06], [0.52, 12.55, 32.68], [3.38, 12.55, 32.68], [2.11, 13.5, 30.24], [0.94, 11.05, 30.3], [5.41, 12.0, 27.99], [2.63, 12.04, 27.73], [4.53, 8.15, 37.37], [1.65, 8.14, 37.7], [0.5, 9.12, 35.09], [4.96, 6.67, 35.06], [3.79, 7.65, 32.68], [0.93, 7.65, 32.68], [5.44, 8.6, 30.28], [4.24, 6.14, 30.28], [3.1, 7.19, 27.9], [0.25, 7.2, 27.84], [2.9, 10.6, 37.37], [5.74, 10.6, 37.7], [4.58, 11.58, 35.09], [3.33, 9.12, 35.06], [2.16, 10.1, 32.68], [5.02, 10.1, 32.68], [3.77, 11.05, 30.3], [2.57, 8.59, 30.26], [1.42, 9.66, 27.93], [4.3, 9.59, 27.81], [0.45, 5.7, 37.37], [3.29, 5.69, 37.7], [2.13, 6.67, 35.09], [0.88, 4.22, 35.06], [5.43, 5.2, 32.68], [2.57, 5.2, 32.68], [1.37, 6.12, 30.26], [0.14, 3.68, 30.23], [4.73, 4.77, 27.87], [1.89, 4.71, 27.83], [2.08, 3.25, 37.37], [4.92, 3.24, 37.7], [3.77, 4.22, 35.09], [2.51, 1.77, 35.06], [1.34, 2.75, 32.68], [4.2, 2.75, 32.68], [2.98, 3.7, 30.3], [1.76, 1.23, 30.24], [0.59, 2.17, 27.89], [3.52, 2.25, 27.9]], "largest_force_eV_per_A": 0.069}, "run_times": ["structure search with the learned potential PET-MAD and D3 (220 atoms): 386 s on 16 vCPUs (AMD EPYC).", "r²SCAN+rVV10 potentials and edges of a bulk crystal in our DFT code (20 atoms): 15 s on 16 vCPUs (AMD EPYC).", "HSE06 band edges of a bulk crystal in our DFT code (20 atoms): 12 s on 60 vCPUs (AMD EPYC).", "r²SCAN+rVV10 relaxation of a slab in our DFT code, 5 runs (70 to 220 atoms): 190 to 2,707 s each on 16 vCPUs (Intel Xeon).", "r²SCAN+rVV10 single point of a slab in our DFT code, 2 runs (220 atoms): 311 to 403 s each on 60 vCPUs (AMD EPYC).", "r²SCAN+rVV10 single point of a slab in our DFT code, 3 runs (70 to 150 atoms): 180 to 381 s each on 16 vCPUs (Intel Xeon)."]}